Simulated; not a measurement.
{"series": "Diffusion of Mn in place of Al, with one Al vacancy, along grain boundaries of CoAl (CsCl type)", "what_changes": "the boundary", "about": "These values are gathered from the members' own records, and the series may have further members that aren't given here. A pair of members is compared in the methods that have both. The methods disagree on it if two put it in opposite orders, each by more than any stated margin, and it's otherwise too close to tell if one is within that margin. Signs are counted likewise. A percentage is null where the mean size is within the margin. Agreement between methods doesn't show that they're right.", "quantities": [{"quantity": "migration barrier in the easiest direction, in eV", "methods_and_checks": ["Each migration barrier counts from the lowest state in its own cell, so a boundary that binds the mover can have a higher one than the crystal and still carry more. A migration barrier leaves out the cost of forming the defect. Antisites weren't sought beside a guest, while one of the host's own defects stands for any small group that was found with that atom less or more. Too few measurements could be compared to pass or fail our migration barriers in conducting compounds. The mean error of r²SCAN was 1.56 eV for 3 loosely measured activation energies of guests in films of TiN (205% of their size, with all of ours too high). Such measurements disagree widely, and a film may have open gaps between its grains."], "members": [{"member": "Σ3 (112)[1-10] symmetric tilt boundary"}, {"member": "Σ5 (310)[001] symmetric tilt boundary"}, {"member": "Σ9 (221)[1-10] symmetric tilt boundary"}]}, {"quantity": "segregation energy of the lowest state, in eV (negative where it's bound)", "methods_and_checks": ["Each migration barrier counts from the lowest state in its own cell, so a boundary that binds the mover can have a higher one than the crystal and still carry more. A migration barrier leaves out the cost of forming the defect. Antisites weren't sought beside a guest, while one of the host's own defects stands for any small group that was found with that atom less or more. Too few measurements could be compared to pass or fail our migration barriers in conducting compounds. The mean error of r²SCAN was 1.56 eV for 3 loosely measured activation energies of guests in films of TiN (205% of their size, with all of ours too high). Such measurements disagree widely, and a film may have open gaps between its grains. "], "members": [{"member": "Σ3 (112)[1-10] symmetric tilt boundary"}, {"member": "Σ5 (310)[001] symmetric tilt boundary"}, {"member": "Σ9 (221)[1-10] symmetric tilt boundary"}]}, {"quantity": "migration barrier in the easiest direction less the perfect crystal's, in eV", "methods_and_checks": ["Each migration barrier counts from the lowest state in its own cell, so a boundary that binds the mover can have a higher one than the crystal and still carry more. A migration barrier leaves out the cost of forming the defect. Antisites weren't sought beside a guest, while one of the host's own defects stands for any small group that was found with that atom less or more. Too few measurements could be compared to pass or fail our migration barriers in conducting compounds. The mean error of r²SCAN was 1.56 eV for 3 loosely measured activation energies of guests in films of TiN (205% of their size, with all of ours too high). Such measurements disagree widely, and a film may have open gaps between its grains."], "members": [{"member": "Σ3 (112)[1-10] symmetric tilt boundary"}, {"member": "Σ5 (310)[001] symmetric tilt boundary"}, {"member": "Σ9 (221)[1-10] symmetric tilt boundary"}]}, {"quantity": "activation energy of that mover's dilute flux in the easiest direction less the perfect crystal's, in eV (with the segregation energy counted)", "methods_and_checks": ["Each migration barrier counts from the lowest state in its own cell, so a boundary that binds the mover can have a higher one than the crystal and still carry more. A migration barrier leaves out the cost of forming the defect. Antisites weren't sought beside a guest, while one of the host's own defects stands for any small group that was found with that atom less or more. Too few measurements could be compared to pass or fail our migration barriers in conducting compounds. The mean error of r²SCAN was 1.56 eV for 3 loosely measured activation energies of guests in films of TiN (205% of their size, with all of ours too high). Such measurements disagree widely, and a film may have open gaps between its grains. "], "members": [{"member": "Σ3 (112)[1-10] symmetric tilt boundary"}, {"member": "Σ5 (310)[001] symmetric tilt boundary"}, {"member": "Σ9 (221)[1-10] symmetric tilt boundary"}]}]}